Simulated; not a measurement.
{"formula": "Ac3Os2O10", "space_group": "C2/m", "property": "plasma frequency and Fermi velocity", "method": {"name": "r²SCAN", "program": "The DFT code and BoltzTraP2 26.3.1", "known_error": "In our tests on 28 metals, its plasma frequencies missed the measured ones by 13% in the median and were mostly too high, most of all in the magnets Fe and FeSn, at 1.7 and 2.6 times the measured."}, "notes": ["BoltzTraP2 interpolated the bands from 1098 irreducible k-points. The sums over the Fermi surface are at 300 K, without spin–orbit coupling. The plasma frequency is Drude's, unscreened. All electrons are taken to have one mean free path λ, which isn't calculated. Correlations that make electrons heavier are left out.", "These are the figures of the magnetic order that is given, and can change much with that order.", "The remaining notes are on the crystal's structure and ground state.", "Without a U, r²SCAN can turn an insulating oxide or halide with moments into a metal.", "The magnetic orders were compared without spin–orbit coupling, which is strong on Os, and can change which is lowest.", "r²SCAN can give a metal moments that are too large, or that the real one lacks, and can choose the wrong order."], "caution": "Some of these results are doubtful; see the notes after them.", "structure": {"cell": {"a": 8.131, "b": 8.199, "c": 7.07, "beta": 116.61}, "sites": [["Ac", "2a", 0, 0, 0], ["Ac", "4h", 0, 0.2583, 0.5], ["Os", "4i", 0.3664, 0, 0.8237], ["O", "4i", 0.1025, 0, 0.7203], ["O", "4i", 0.3186, 0, 0.5268], ["O", "4i", 0.3653, 0, 0.1054], ["O", "8j", 0.1391, 0.2688, 0.2082]], "relaxed_in": "r²SCAN", "starting_structure": "a guess, made by putting other elements into another crystal's structure, and relaxing or resizing it with learned potentials"}, "values": {"plasma_frequency_eV": 0.59, "rms_fermi_velocity_1e5_m_per_s": 0.91, "resistivity_times_mean_free_path_1e-16_ohm_m2": 137, "lowest_plasma_frequency_eV": 0.29, "highest_plasma_frequency_eV": 0.78, "resistivity_times_mean_free_path_along_best_axis_1e-16_ohm_m2": 80.5, "resistivity_times_mean_free_path_along_worst_axis_1e-16_ohm_m2": 456}, "ground_state": {"method": "r²SCAN", "program": "dft", "energy_above_hull_meV_per_atom": 0, "magnetic_order": "antiferromagnetic", "kind_of_order_is_decided_in_this_method": false}, "notes_on_the_results": {"notes": ["The plasma frequency is 0.78 eV at 12° from [10−1], 0.58 along b and 0.29 at 3° from [101], with a root mean square of 0.59. On their own k-mesh, these sums have 0.22 states per eV and atom at the Fermi level.", "The resistivity times λ is 80.5 × 10⁻¹⁶ Ω m² at 10° from [10−1], 137 along b and 456 along [101], with a harmonic mean of 137.", "In this method it has few carriers, whose number rests on a slight overlap of the bands, so these figures are only rough.", "The remaining notes are on the crystal's structure and ground state.", "The magnetic order is undecided, since the lowest states are too close to rank with confidence."]}, "run_times": {"this_property": ["r²SCAN single point with band energies, 9 runs (30 atoms, 240 k-points, spin-polarised): from 1.8 min (bands at 55 k-points) to 9.6 min (bands at 366 k-points) on 16 vCPUs, summing to 58 min.", "BoltzTraP2, band interpolation and Boltzmann transport, 4 runs (30 atoms, 8 bands): from 2 s (55 irreducible k-points) to 6 s (1,098 irreducible k-points) on 4 vCPUs, summing to 15 s.", "Together these used 15 vCPU-hours."]}}